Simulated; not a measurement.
{"material": "amorphous As₃₅Si₉Te₄₃.₇S₁₂.₃", "family": "chalcogenide glasses", "design": {"Ge": 0, "As": 35, "Sb": 0, "Si": 9, "Ga": 0, "chalcogens": {"Te": 78, "S": 22}}, "nominal_atomic_percent": {"As": 35, "Si": 9, "Te": 43.68, "S": 12.32}, "method": "One small cell of this glass, which a learned potential quenched from the melt. r²SCAN-D3 in the DFT code relaxed the atoms without spin, in a cell whose volume the potential had set, and HSE06 was run on the result. A gap lies between a cell's highest filled and lowest empty levels at Γ. The gap without tail states leaves about four orbitals per hundred atoms out of each band. The formation energy is from the elements' crystals, with no correction. The quench is many orders of magnitude faster than any real melt's, and the glass has no hydrogen or pores, so a deposited film may be denser or lighter. This composition may crystallise or unmix when it is really melted. In tests r²SCAN-D3 lowered the potential's resting cells by 20 to 75 meV/atom, so the potential's structures are approximate.", "check_against_measurements": "None of these values has been checked against measurements.", "atoms_in_the_cell": {"As": 28, "S": 10, "Si": 7, "Te": 35}, "shows_crystalline_order": false, "formation_energy_ev_per_atom": -0.014, "r2scan_gap_ev": 0.515, "r2scan_gap_without_tail_states_ev": 1.215, "hse06_gap_ev": 0.818, "hse06_gap_without_tail_states_ev": 1.616, "relaxation": {"converged": true, "steps": 13, "energy_change_ev": -1.697, "largest_force_left_ev_per_angstrom": 0.048}, "structure_from_the_learned_potential": {"cubic_cell_side_angstrom": 13.686, "positions_angstrom": {"As": [[12.179, 10.676, 8.998], [3.896, 1.175, 3.509], [13.585, 11.926, 10.615], [9.313, 8.764, 8.714], [12.064, 4.492, 5.779], [11.636, 13.158, 11.692], [4.224, 3.953, 6.384], [2.893, 12.184, 7.497], [13.092, 6.735, 8.75], [10.977, 4.774, 3.535], [7.588, 5.775, 7.49], [1.436, 7.518, 2.446], [8.99, 13.527, 13.189], [9.664, 3.269, 13.125], [13.007, 6.797, 1.212], [0.359, 1.41, 2.959], [10.006, 1.46, 1.137], [8.719, 1.617, 11.485], [0.87, 11.038, 2.037], [10.687, 9.452, 10.648], [1.847, 1.286, 4.976], [6.008, 4.654, 11.037], [3.742, 0.853, 7.455], [10.173, 3.075, 6.642], [1.355, 12.612, 5.543], [10.58, 0.935, 9.935], [12.034, 3.566, 12.368], [3.515, 4.514, 4.056]], "S": [[2.849, 6.173, 1.292], [1.629, 12.21, 0.203], [9.851, 9.734, 5.114], [4.191, 12.642, 3.031], [7.369, 9.434, 13.119], [4.752, 7.316, 12.321], [9.619, 10.962, 1.688], [6.846, 9.858, 2.923], [8.331, 12.556, 4.601], [4.102, 9.847, 0.919]], "Si": [[5.247, 9.329, 12.872], [9.485, 11.598, 6.137], [2.676, 10.544, 13.121], [2.729, 6.923, 12.99], [8.69, 10.701, 3.597], [2.504, 11.585, 3.755], [7.56, 10.754, 1.107]], "Te": [[8.114, 4.182, 5.385], [11.536, 12.964, 6.739], [4.889, 10.713, 6.533], [1.939, 4.081, 7.663], [5.108, 6.529, 6.719], [11.753, 3.286, 9.76], [12.985, 4.248, 1.907], [5.493, 6.232, 3.906], [0.452, 9.111, 8.267], [2.991, 5.966, 9.385], [6.462, 4.003, 1.379], [7.687, 0.499, 8.155], [12.991, 1.201, 13.091], [2.443, 1.869, 1.408], [8.27, 11.24, 8.332], [2.234, 1.201, 11.076], [4.241, 10.918, 11.167], [3.272, 9.403, 4.733], [11.721, 7.079, 10.986], [11.312, 7.342, 3.107], [7.152, 7.919, 9.907], [4.746, 0.939, 9.922], [11.076, 1.344, 4.862], [1.026, 8.754, 12.467], [12.78, 12.738, 2.888], [7.022, 3.583, 8.85], [0.569, 0.228, 9.035], [1.913, 4.921, 11.711], [6.564, 12.999, 0.44], [8.288, 5.871, 11.495], [5.755, 2.603, 12.744], [11.244, 6.728, 6.885], [1.425, 6.036, 4.643], [5.908, 0.714, 6.019], [7.921, 2.07, 2.694]]}}, "structure_relaxed_by_dft": {"cubic_cell_side_angstrom": 13.686, "positions_angstrom": {"As": [[12.135, 10.718, 8.851], [3.986, 1.35, 3.155], [0.005, 11.874, 10.414], [9.289, 8.717, 8.731], [11.863, 4.347, 5.842], [11.82, 12.967, 11.669], [4.303, 4.111, 6.424], [2.898, 12.118, 7.405], [12.869, 6.686, 8.497], [10.91, 4.846, 3.594], [7.557, 5.681, 7.609], [1.231, 7.604, 2.51], [9.265, 13.404, 13.527], [9.503, 3.116, 12.757], [12.78, 7.014, 1.324], [0.352, 1.782, 3.022], [9.946, 1.805, 1.146], [8.632, 1.128, 11.565], [0.935, 11.289, 1.935], [10.764, 9.479, 10.54], [2.104, 1.525, 4.821], [6.039, 4.759, 11.076], [3.823, 0.75, 7.637], [9.965, 2.916, 6.476], [1.484, 12.945, 5.47], [10.407, 0.412, 9.989], [11.819, 3.443, 11.957], [3.439, 4.701, 4.116]], "S": [[2.782, 6.335, 1.448], [1.925, 12.311, 0.112], [9.693, 9.668, 5.416], [4.28, 12.808, 2.975], [7.535, 9.082, 13.452], [4.905, 7.154, 12.614], [9.722, 10.672, 1.933], [6.829, 9.826, 3.135], [8.339, 12.501, 4.677], [4.271, 9.852, 1.032]], "Si": [[5.438, 9.179, 13.06], [9.37, 11.634, 6.327], [2.995, 10.604, 13.146], [2.819, 6.949, 13.105], [8.689, 10.598, 3.812], [2.528, 11.825, 3.678], [7.672, 10.558, 1.299]], "Te": [[7.95, 4.272, 5.345], [11.532, 12.949, 6.59], [4.904, 10.675, 6.351], [1.98, 4.111, 7.701], [5.055, 6.682, 6.814], [11.323, 2.804, 9.508], [12.73, 4.436, 1.663], [5.405, 6.466, 4.046], [0.129, 9.013, 7.802], [2.442, 6.133, 9.481], [6.382, 4.289, 1.283], [7.857, 0.493, 7.799], [13.063, 1.293, 12.783], [2.295, 2.15, 1.289], [8.147, 11.248, 8.477], [2.568, 0.985, 11.008], [4.683, 10.801, 11.291], [3.017, 9.562, 4.657], [11.975, 7.189, 10.885], [11.517, 7.389, 3.626], [7.255, 7.862, 10.078], [5.156, 0.498, 9.864], [10.899, 1.195, 4.687], [1.306, 8.831, 12.479], [12.888, 13.13, 2.498], [6.599, 3.556, 8.814], [0.759, 0.29, 9.061], [2.129, 4.836, 11.938], [6.864, 12.853, 0.631], [8.448, 5.726, 11.577], [5.754, 2.724, 12.748], [10.686, 6.436, 7.004], [1.253, 6.081, 4.683], [5.818, 0.575, 5.981], [7.785, 2.293, 2.545]]}}, "run_times": ["a learned potential's quench at 0.5 K/ps in LAMMPS, 4 melts to a run, 4 runs (399 to 401 atoms): 4,586 to 5,233 s each on 4 vCPUs (AMD EPYC, Intel Xeon).", "a learned potential's quench of 6 small cells in LAMMPS (80 atoms): 198 s on 4 vCPUs (AMD EPYC).", "r²SCAN-D3 relaxation, 6 runs (80 to 81 atoms): 194 to 394 s each on 16 vCPUs (Intel Xeon).", "r²SCAN-D3 single point, 6 runs (80 to 81 atoms): 9 to 21 s each on 16 vCPUs (Intel Xeon).", "HSE06 single point, 6 runs (80 to 81 atoms): 37 to 76 s each on 16 vCPUs (Intel Xeon)."]}